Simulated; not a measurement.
{"material": "F-43m InAs(110) on P4₂/mnm TiO₂(110)", "family": "junctions of semiconductors and insulators", "design": {"substrate": "TiO2", "film": "InAs", "fit": 1}, "method": "One abrupt interface between two stoichiometric slabs in vacuum, at 0 K, with the film strained to the substrate. Indices are on the axes of each space group's standard setting. Each crystal was relaxed beforehand in r²SCAN+rVV10 in VASP. The learned potential PET-MAD ranked its faces and endings, and with D3 chose the arrangement, and but for magnetic metals and some other magnets set the film's thinning and inner displacements and each slab's far face, which DFT holds as they are. r²SCAN+rVV10 in our DFT code (PAW, 480 eV, dipole correction) relaxed up to 6 Å on each side of the interface, and the same atoms of each slab alone, for up to three pairs of endings. The values are those of the pair with the highest work of separation less the cost of its two cuts, which is the potential's less what the bare slabs gain in DFT. Band edges are those of the unstrained bulk crystals in HSE06, plus any spin–orbit shift from r²SCAN in VASP, lined up by the atoms' potentials in each slab's middle, and followed to the interface along any field there.", "check_against_measurements": {"summary": "The valence offsets were compared with published measurements on 103 pairs, whatever face was measured, and the conduction offsets on 40, many of them derived from measured gaps. They were 0.91 and 0.93 eV off (root mean square). Half of the valence offsets were within 0.38 eV, but 19 missed by over 1 eV, and the worst by 3.9 eV. Sorted afterwards, those with a face that is said to be made neutral by a partly filled plane, or with a warning of a field, did no better than predicting no change, and those with a gap of over 6 eV were about 1.2 eV off. The work and the dipole are unchecked. About a fifth of the library was added after this comparison: most of its magnets, ordered alloys and semimetals, every crystal of over 24 atoms, and those with Pr, Nd or a noble gas.", "properties": {"valence offset": {"bar": "missed, with a mean error in a change of 0.92 eV, against a bar of 0.35 and 1.76 for predicting no change", "least_change_taken_as_resolved": "0.95 eV"}, "conduction offset": {"bar": "missed, with a mean error in a change of 0.70 eV, against a bar of 0.35 and 1.42 for predicting no change", "least_change_taken_as_resolved": "0.95 eV"}}}, "known_limit": "Our DFT code often warns that a k-mesh, which is shifted off Γ, lacks the crystal's symmetry. For 107 bulk crystals with that warning, the HSE06 gaps were within 0.1 eV of VASP's. Its effect on the slabs is untested.", "warnings": ["Nothing tests how far the two crystals would react in time, or whether this interface could be grown. Other faces, endings or oxygen contents can give very different values."], "caution": "Some of these results are doubtful; see the notes after them.", "substrate": {"formula": "TiO2", "space_group": "P4_2/mnm", "lattice_lengths_A": [4.587, 4.587, 2.957], "face": "(110)", "cells_in_the_ending": 1, "outer_planes_before_relaxing": "O, Ti₂O₂ at 1.3 Å, O at 2.5 Å", "on_the_relaxed_bare_face": "each element's outermost atom lies at a depth of 0.0 Å for O and 1.1 Å for Ti", "hse06_gap_eV": 3.37, "r2scan_rvv10_gap_without_spin_orbit_coupling_eV": 2.21, "spin_orbit_coupling_included": false, "bare_ionisation_energy_eV": 8.06, "bare_electron_affinity_eV": 4.69}, "film": {"formula": "InAs", "space_group": "F-43m", "lattice_lengths_A": [6.088, 6.088, 6.088], "face": "(110)", "cells_in_the_ending": 1, "outer_planes_before_relaxing": "InAs, InAs at 2.2 Å", "on_the_relaxed_bare_face": "each element's outermost atom lies at a depth of 0.0 Å for As and 0.7 Å for In", "note": "The lattice lengths are the unstrained crystal's, and the bare levels the strained film's.", "hse06_gap_eV": 0.29, "r2scan_rvv10_gap_without_spin_orbit_coupling_eV": 0.12, "spin_orbit_coupling_included": true, "bare_ionisation_energy_eV": 5.1, "bare_electron_affinity_eV": 4.81}, "fit": "3 cells of InAs(110) on 4 of TiO₂(110), with [001] along [001], in 76.7 Å² and 210 atoms; the film is strained by +0.5% and −2.8% in the plane and +1.3% along its normal", "values": {"valence_offset_eV": 1.92, "conduction_offset_eV": -1.16, "work_of_separation_J_per_m2": 0.24, "shortest_distance_across_A": 1.8, "interface_dipole_eV": -1.05, "alignment": "straddling (type I), with the lower conduction edge in InAs and the higher valence edge in InAs"}, "standard_errors": {"valence_offset_eV": 0.05, "conduction_offset_eV": 0.05, "interface_dipole_eV": 0.05}, "definitions": {"valence_offset_eV": "The film's valence edge less the substrate's.", "conduction_offset_eV": "The film's conduction edge less the substrate's.", "work_of_separation_J_per_m2": "The energy to part the interface into two relaxed slabs, with the film still strained.", "shortest_distance_across_A": "The shortest distance between an atom of the substrate and one of the film.", "interface_dipole_eV": "How far joining raises the film's levels against the substrate's, from where a common vacuum level puts them.", "standard_errors": "Rough allowances for tied endings, a field in a slab, charge in r²SCAN's bands or a semimetal's gap on the k-mesh. They aren't statistical, and leave out the method's own error."}, "search": ["the learned potential PET-MAD, with D3's dispersion, relaxed 32 placings, and has a work of separation of 0.58 J/m² for this one", "TiO₂ ends, before relaxing and in one cell of its face, in O, Ti₂O₂ at 1.3 Å, O at 2.5 Å", "InAs ends, before relaxing and in one cell of its face, in InAs, InAs at 2.2 Å"], "other_endings": [], "bonding": "shortest distance across 1.80 Å (As–O, the film's atom first); contacts within 1.17 times their covalent radii and 0.7 Å of both atoms' shortest: As–O 1.3 per nm² at 1.80 Å, In–O 1.3 per nm² at 2.13 Å, As–Ti 2.6 per nm² at 3.17 Å", "structure": {"cell_A": [[5.915, 0.0, 0.0], [0.0, 12.975, 0.0], [0.0, 0.0, 56.0]], "symbols": "O Ti Ti O O O O Ti Ti O O O O Ti Ti O O O O Ti Ti O O O O Ti Ti O O O O Ti Ti O O O O Ti Ti O O O O Ti Ti O O O O Ti Ti O O O O Ti Ti O O O O Ti Ti O O O O Ti Ti O O O O Ti Ti O O O O Ti Ti O O O O Ti Ti O O O O Ti Ti O O O O Ti Ti O O O O Ti Ti O O O O Ti Ti O O O O Ti Ti O O O O Ti Ti O O O O Ti Ti O O O O Ti Ti O O O O Ti Ti O O O In As In As In As In As In As In As In As In As In As In As In As In As In As In As In As In As In As In As In As In As In As In As In As In As In As In As In As In As In As In As In As In As In As", "substrate_atoms": 144, "positions_from_the_learned_potential_A": [[0.01, 12.97, 6.7], [0.0, 3.24, 8.15], [1.5, 0.0, 7.76], [1.48, 2.03, 7.83], [1.48, 4.46, 7.83], [0.0, 0.0, 9.24], [0.0, 3.24, 9.95], [0.01, 12.97, 11.09], [1.48, 3.24, 11.31], [1.48, 5.19, 11.2], [1.48, 1.3, 11.2], [0.0, 3.24, 12.48], [0.0, 0.0, 13.19], [0.0, 3.24, 14.46], [1.48, 0.0, 14.46], [1.48, 1.97, 14.46], [1.48, 4.51, 14.46], [0.0, 0.0, 15.73], [0.0, 3.24, 16.43], [0.0, 0.0, 17.7], [1.48, 3.24, 17.7], [1.48, 5.22, 17.7], [1.48, 1.27, 17.7], [0.0, 3.24, 18.97], [0.0, 0.0, 19.68], [5.9, 3.29, 20.92], [1.47, 0.08, 20.86], [1.48, 1.95, 20.93], [1.48, 4.55, 20.93], [0.01, 12.95, 22.24], [0.05, 3.23, 22.85], [0.01, 0.02, 24.08], [1.52, 3.24, 24.34], [1.52, 5.25, 24.27], [1.52, 1.23, 24.27], [5.9, 3.24, 25.32], [0.01, 6.48, 6.7], [0.0, 9.73, 8.15], [1.5, 6.49, 7.76], [1.48, 8.51, 7.83], [1.48, 10.95, 7.83], [0.0, 6.49, 9.24], [0.0, 9.73, 9.95], [0.01, 6.49, 11.09], [1.48, 9.73, 11.31], [1.48, 11.67, 11.2], [1.48, 7.79, 11.2], [0.0, 9.73, 12.48], [0.0, 6.49, 13.19], [0.0, 9.73, 14.46], [1.48, 6.49, 14.46], [1.48, 8.46, 14.46], [1.48, 11.0, 14.46], [0.0, 6.49, 15.73], [0.0, 9.73, 16.43], [0.0, 6.49, 17.7], [1.48, 9.73, 17.7], [1.48, 11.71, 17.7], [1.48, 7.76, 17.7], [0.0, 9.73, 18.97], [0.0, 6.49, 19.68], [0.01, 9.77, 21.0], [1.47, 6.52, 20.86], [1.48, 8.46, 20.97], [1.48, 11.0, 20.97], [0.01, 6.52, 22.24], [5.89, 9.73, 23.0], [0.01, 6.46, 24.09], [1.56, 9.72, 24.43], [1.48, 11.74, 24.4], [1.48, 7.71, 24.4], [5.88, 9.73, 25.63], [2.97, 12.97, 6.7], [2.96, 3.24, 8.15], [4.45, 0.0, 7.76], [4.44, 2.03, 7.83], [4.44, 4.46, 7.83], [2.96, 0.0, 9.24], [2.96, 3.24, 9.95], [2.97, 12.97, 11.09], [4.44, 3.24, 11.31], [4.44, 5.19, 11.2], [4.44, 1.3, 11.2], [2.96, 3.24, 12.48], [2.96, 0.0, 13.19], [2.96, 3.24, 14.46], [4.44, 0.0, 14.46], [4.44, 1.97, 14.46], [4.44, 4.51, 14.46], [2.96, 0.0, 15.73], [2.96, 3.24, 16.43], [2.96, 0.0, 17.7], [4.44, 3.24, 17.7], [4.44, 5.22, 17.7], [4.44, 1.27, 17.7], [2.96, 3.24, 18.97], [2.96, 0.0, 19.68], [2.95, 3.29, 20.96], [4.44, 0.05, 20.85], [4.44, 1.95, 20.95], [4.44, 4.54, 20.95], [2.95, 12.93, 22.19], [2.94, 3.24, 22.87], [2.96, 12.96, 23.98], [4.5, 3.23, 24.05], [4.41, 5.23, 24.17], [4.41, 1.24, 24.18], [3.03, 3.24, 25.43], [2.97, 6.48, 6.7], [2.96, 9.73, 8.15], [4.45, 6.49, 7.76], [4.44, 8.51, 7.83], [4.44, 10.95, 7.83], [2.96, 6.49, 9.24], [2.96, 9.73, 9.95], [2.97, 6.49, 11.09], [4.44, 9.73, 11.31], [4.44, 11.67, 11.2], [4.44, 7.79, 11.2], [2.96, 9.73, 12.48], [2.96, 6.49, 13.19], [2.96, 9.73, 14.46], [4.44, 6.49, 14.46], [4.44, 8.46, 14.46], [4.44, 11.0, 14.46], [2.96, 6.49, 15.73], [2.96, 9.73, 16.43], [2.96, 6.49, 17.7], [4.44, 9.73, 17.7], [4.44, 11.71, 17.7], [4.44, 7.76, 17.7], [2.96, 9.73, 18.97], [2.96, 6.49, 19.68], [2.95, 9.77, 20.9], [4.45, 6.55, 20.85], [4.43, 8.45, 20.97], [4.43, 11.01, 20.98], [2.95, 6.53, 22.2], [2.94, 9.73, 22.99], [2.96, 6.49, 23.98], [4.4, 9.73, 24.17], [4.43, 11.74, 24.4], [4.43, 7.71, 24.4], [2.96, 9.73, 25.52], [4.28, 11.88, 48.58], [5.55, 1.07, 49.3], [0.87, 1.07, 46.95], [2.36, 11.88, 46.83], [3.86, 11.88, 44.65], [5.36, 1.07, 44.71], [0.88, 1.06, 42.51], [2.37, 11.87, 42.51], [3.84, 3.22, 40.33], [5.32, 1.06, 40.33], [0.88, 1.06, 38.15], [2.37, 3.22, 38.15], [3.84, 11.87, 35.97], [5.32, 1.06, 35.96], [0.88, 1.06, 33.79], [2.37, 11.87, 33.78], [3.9, 11.91, 31.69], [5.34, 1.11, 31.58], [0.81, 1.13, 29.34], [2.31, 11.94, 29.58], [4.07, 11.98, 27.74], [5.47, 0.98, 27.02], [4.28, 3.23, 48.58], [5.55, 5.4, 49.3], [0.87, 5.4, 46.95], [2.36, 3.23, 46.83], [3.86, 3.23, 44.65], [5.36, 5.39, 44.71], [0.88, 5.39, 42.51], [2.37, 3.22, 42.51], [3.84, 7.55, 40.33], [5.32, 5.39, 40.33], [0.88, 5.39, 38.15], [2.37, 7.55, 38.15], [3.84, 3.22, 35.97], [5.32, 5.39, 35.96], [0.88, 5.39, 33.79], [2.37, 3.22, 33.78], [3.78, 3.23, 31.57], [5.35, 5.35, 31.58], [0.81, 5.34, 29.33], [2.37, 3.23, 29.33], [4.08, 3.24, 27.31], [5.47, 5.5, 27.02], [4.28, 7.56, 48.58], [5.55, 9.72, 49.3], [0.87, 9.72, 46.95], [2.36, 7.56, 46.83], [3.86, 7.55, 44.65], [5.36, 9.72, 44.71], [0.88, 9.71, 42.51], [2.37, 7.55, 42.51], [3.84, 11.87, 40.33], [5.32, 9.71, 40.33], [0.88, 9.71, 38.15], [2.37, 11.87, 38.15], [3.84, 7.55, 35.97], [5.32, 9.71, 35.96], [0.88, 9.71, 33.79], [2.37, 7.55, 33.78], [3.91, 7.52, 31.69], [5.34, 9.72, 31.58], [1.03, 9.72, 29.49], [2.32, 7.5, 29.58], [4.08, 7.49, 27.74], [5.34, 9.73, 27.36]], "relaxed_positions_A": [[0.01, 12.97, 6.7], [0.0, 3.24, 8.15], [1.5, 0.0, 7.76], [1.48, 2.03, 7.83], [1.48, 4.46, 7.83], [0.0, 0.0, 9.24], [0.0, 3.24, 9.95], [0.01, 12.97, 11.09], [1.48, 3.24, 11.31], [1.48, 5.19, 11.2], [1.48, 1.3, 11.2], [0.0, 3.24, 12.48], [0.0, 0.0, 13.19], [0.0, 3.24, 14.46], [1.48, 0.0, 14.46], [1.48, 1.97, 14.46], [1.48, 4.51, 14.46], [0.0, 0.0, 15.73], [0.0, 3.24, 16.43], [0.0, 0.0, 17.7], [1.48, 3.24, 17.7], [1.48, 5.22, 17.7], [1.48, 1.27, 17.7], [0.0, 3.24, 18.97], [0.0, 0.0, 19.68], [5.93, 3.25, 20.93], [1.47, 0.01, 20.88], [1.48, 1.95, 20.94], [1.48, 4.53, 20.94], [0.01, 12.95, 22.27], [0.05, 3.24, 22.89], [0.02, 0.0, 24.09], [1.52, 3.24, 24.38], [1.52, 5.25, 24.32], [1.52, 1.23, 24.32], [5.9, 3.24, 25.36], [0.01, 6.48, 6.7], [0.0, 9.73, 8.15], [1.5, 6.49, 7.76], [1.48, 8.51, 7.83], [1.48, 10.95, 7.83], [0.0, 6.49, 9.24], [0.0, 9.73, 9.95], [0.01, 6.49, 11.09], [1.48, 9.73, 11.31], [1.48, 11.67, 11.2], [1.48, 7.79, 11.2], [0.0, 9.73, 12.48], [0.0, 6.49, 13.19], [0.0, 9.73, 14.46], [1.48, 6.49, 14.46], [1.48, 8.46, 14.46], [1.48, 11.0, 14.46], [0.0, 6.49, 15.73], [0.0, 9.73, 16.43], [0.0, 6.49, 17.7], [1.48, 9.73, 17.7], [1.48, 11.71, 17.7], [1.48, 7.76, 17.7], [0.0, 9.73, 18.97], [0.0, 6.49, 19.68], [-0.0, 9.73, 21.01], [1.47, 6.49, 20.88], [1.48, 8.46, 20.98], [1.48, 11.0, 20.98], [0.01, 6.51, 22.27], [5.89, 9.73, 23.04], [0.01, 6.48, 24.09], [1.57, 9.73, 24.46], [1.48, 11.74, 24.43], [1.48, 7.72, 24.43], [5.89, 9.73, 25.69], [2.97, 12.97, 6.7], [2.96, 3.24, 8.15], [4.45, 0.0, 7.76], [4.44, 2.03, 7.83], [4.44, 4.46, 7.83], [2.96, 0.0, 9.24], [2.96, 3.24, 9.95], [2.97, 12.97, 11.09], [4.44, 3.24, 11.31], [4.44, 5.19, 11.2], [4.44, 1.3, 11.2], [2.96, 3.24, 12.48], [2.96, 0.0, 13.19], [2.96, 3.24, 14.46], [4.44, 0.0, 14.46], [4.44, 1.97, 14.46], [4.44, 4.51, 14.46], [2.96, 0.0, 15.73], [2.96, 3.24, 16.43], [2.96, 0.0, 17.7], [4.44, 3.24, 17.7], [4.44, 5.22, 17.7], [4.44, 1.27, 17.7], [2.96, 3.24, 18.97], [2.96, 0.0, 19.68], [2.96, 3.25, 20.98], [4.44, 0.01, 20.88], [4.44, 1.95, 20.96], [4.44, 4.53, 20.96], [2.95, 12.93, 22.23], [2.94, 3.24, 22.91], [2.96, 12.98, 24.01], [4.51, 3.24, 24.06], [4.41, 5.24, 24.23], [4.41, 1.25, 24.23], [3.02, 3.24, 25.49], [2.97, 6.48, 6.7], [2.96, 9.73, 8.15], [4.45, 6.49, 7.76], [4.44, 8.51, 7.83], [4.44, 10.95, 7.83], [2.96, 6.49, 9.24], [2.96, 9.73, 9.95], [2.97, 6.49, 11.09], [4.44, 9.73, 11.31], [4.44, 11.67, 11.2], [4.44, 7.79, 11.2], [2.96, 9.73, 12.48], [2.96, 6.49, 13.19], [2.96, 9.73, 14.46], [4.44, 6.49, 14.46], [4.44, 8.46, 14.46], [4.44, 11.0, 14.46], [2.96, 6.49, 15.73], [2.96, 9.73, 16.43], [2.96, 6.49, 17.7], [4.44, 9.73, 17.7], [4.44, 11.71, 17.7], [4.44, 7.76, 17.7], [2.96, 9.73, 18.97], [2.96, 6.49, 19.68], [2.95, 9.73, 20.92], [4.44, 6.49, 20.88], [4.43, 8.45, 20.98], [4.43, 11.01, 20.98], [2.95, 6.53, 22.23], [2.94, 9.73, 23.02], [2.96, 6.48, 24.01], [4.4, 9.73, 24.19], [4.43, 11.74, 24.45], [4.43, 7.72, 24.45], [2.97, 9.73, 25.55], [4.28, 11.9, 48.63], [5.56, 1.08, 49.36], [0.88, 1.09, 47.0], [2.37, 11.9, 46.88], [3.87, 11.89, 44.71], [5.36, 1.08, 44.76], [0.89, 1.08, 42.56], [2.37, 11.89, 42.56], [3.85, 3.24, 40.38], [5.33, 1.08, 40.38], [0.89, 1.08, 38.2], [2.37, 3.24, 38.2], [3.85, 11.89, 36.02], [5.33, 1.08, 36.02], [0.89, 1.08, 33.84], [2.37, 11.89, 33.84], [3.91, 11.91, 31.72], [5.35, 1.12, 31.65], [0.81, 1.12, 29.4], [2.34, 11.95, 29.61], [4.07, 12.0, 27.72], [5.52, 1.0, 27.07], [4.28, 3.25, 48.63], [5.56, 5.41, 49.36], [0.88, 5.41, 47.0], [2.37, 3.25, 46.88], [3.87, 3.24, 44.71], [5.36, 5.41, 44.76], [0.89, 5.4, 42.56], [2.37, 3.24, 42.56], [3.85, 7.56, 40.38], [5.33, 5.4, 40.38], [0.89, 5.4, 38.2], [2.37, 7.56, 38.2], [3.85, 3.24, 36.02], [5.33, 5.4, 36.02], [0.89, 5.4, 33.84], [2.37, 3.24, 33.84], [3.77, 3.24, 31.62], [5.34, 5.36, 31.65], [0.81, 5.36, 29.4], [2.39, 3.24, 29.38], [4.11, 3.24, 27.32], [5.53, 5.48, 27.08], [4.28, 7.57, 48.63], [5.56, 9.74, 49.36], [0.88, 9.74, 47.0], [2.37, 7.57, 46.88], [3.87, 7.57, 44.71], [5.36, 9.73, 44.76], [0.89, 9.73, 42.56], [2.37, 7.56, 42.56], [3.85, 11.89, 40.38], [5.33, 9.73, 40.38], [0.89, 9.73, 38.2], [2.37, 11.89, 38.2], [3.85, 7.56, 36.02], [5.33, 9.73, 36.02], [0.89, 9.73, 33.84], [2.37, 7.56, 33.84], [3.91, 7.54, 31.72], [5.36, 9.73, 31.62], [1.04, 9.73, 29.49], [2.34, 7.5, 29.61], [4.08, 7.45, 27.72], [5.31, 9.73, 27.39]], "largest_force_eV_per_A": 0.06}, "notes_on_the_results": {"warnings": ["The slab of TiO₂ carries a field, by which its levels are put 0.35 eV lower at the interface than in its middle. The values are less sure for that.", "r²SCAN all but closes InAs's gap, so its edges are less sure.", "The joined cell has next to no gap in r²SCAN, so the offsets depend on how the states there are filled."]}, "run_times": ["structure search with the learned potential PET-MAD and D3 (210 atoms): 383 s on 16 vCPUs (AMD EPYC).", "r²SCAN+rVV10 potentials and edges of a bulk crystal in our DFT code, 2 runs (2 to 6 atoms): 4 s each on 16 vCPUs (AMD EPYC).", "HSE06 band edges of a bulk crystal in our DFT code, 2 runs (2 to 6 atoms): 6 s each on 16 vCPUs (AMD EPYC).", "r²SCAN+rVV10 relaxation of a slab in our DFT code, 3 runs (66 to 210 atoms): 77 to 1,845 s each on 16 vCPUs (AMD EPYC, Intel Xeon).", "r²SCAN+rVV10 single point of a slab in our DFT code, 3 runs (66 to 210 atoms): 44 to 363 s each on 16 vCPUs (AMD EPYC, Intel Xeon)."]}